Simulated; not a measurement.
{"formula": "FrMgGaF6", "space_group": "Imma", "property": "effective masses", "method": {"name": "r²SCAN without spin–orbit coupling or phonons, as the bare bands' conductivity masses, averaged over each edge's carriers at 300 K", "program": "The DFT code and BoltzTraP2 26.3.1"}, "notes": ["A carrier's mass is the harmonic mean over directions.", "The distance to the next band is the least at one k-point, among the states within 0.1 eV of the edge.", "Spin–orbit coupling on its heavy atoms can change the masses markedly.", "Coordinates of k are in the reciprocal axes of the conventional cell.", "The remaining notes are on the crystal's structure and ground state.", "Nearly all the compounds of Fr from which the hull is built are copies of like elements' compounds, so a missing competing phase is likelier than usual.", "The gap of a halide in r²SCAN is typically 25 to 35% too narrow, by our tests."], "caution": "Some of these results are doubtful; see the notes after them.", "values": {"electron_mass_mₑ": 0.49, "electron_masses_by_direction_mₑ": {"along b": 0.48, "along a": 0.49, "along c": 0.5}, "electron_density_of_states_mass_mₑ": 0.48, "effective_density_of_conduction_states_at_300_K_per_cm3": 8.4e+18, "conduction_bottom_at": "Γ", "distance_to_the_next_conduction_band_eV": 3.0, "hole_mass_mₑ": 12, "hole_masses_by_direction_mₑ": {"along a": 5.5, "along c": 21, "along b": 37}, "hole_density_of_states_mass_mₑ": 16, "effective_density_of_valence_states_at_300_K_per_cm3": 1.5e+21, "valence_top_at": "near k = (0.58, 0, 0)", "distance_to_the_next_valence_band_eV": 0.0}, "structure": {"cell": {"a": 7.264, "b": 7.289, "c": 10.274}, "sites": [["Fr", "4e", 0, 0.25, 0.6193], ["Mg", "4c", 0.25, 0.25, 0.25], ["Ga", "4a", 0, 0, 0], ["F", "4e", 0, 0.25, 0.3183], ["F", "4e", 0, 0.25, 0.937], ["F", "16j", 0.184, 0.054, 0.1216]], "relaxed_in": "r²SCAN", "starting_structure": "a guess, made by putting other elements into another crystal's structure, with its cell estimated from like compounds, by learned potentials and a fit to DFT's volumes"}, "ground_state": {"method": "r²SCAN", "program": "dft", "energy_above_hull_meV_per_atom": 0, "magnetic_order": "none"}, "notes_on_the_results": {"on_the_method": {"known_error": "We have no test on bands as narrow as its holes', whose masses depend strongly on the functional, and whose real carriers often hop as small polarons, while in our tests the electrons' masses of 12 semiconductors were 8% off HSE06's."}}, "run_times": {"this_property": ["r²SCAN single point with band energies, 5 runs (18 atoms, 48 k-points): from 12 s (bands at 168 k-points) to 53 s (bands at 320 k-points) on 16 vCPUs, summing to 2.0 min.", "r²SCAN single point with band energies, 2 runs (18 atoms, 48 k-points): 17 s (bands at 1 k-point) and 27 s (bands at 4 k-points) on 4 vCPUs (Intel Xeon).", "BoltzTraP2, band interpolation and Boltzmann transport (18 atoms, 6 bands, 396 irreducible k-points): 14 s on 4 vCPUs (Intel Xeon).", "Together these used 37 vCPU-minutes."]}}